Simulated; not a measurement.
{"reaction": "ScH2Br + SiH4 → ScH3 + SiH3Br", "what": "Exchange of ligands in the gas: Br on Sc changes places with H on the Si of SiH4.", "about": "One reaction of two uncharged molecules in the gas. The first is a precursor for atomic layer or chemical vapour deposition, a fragment of one or the product of its earlier exchanges, and the other a co-reactant, etchant, by-product or radical that it may meet. Such reactions run where doses overlap, and are only analogues of those on a surface. The reaction was listed by rule, so the same pair may react faster in another way, and its molecules may never have been made. Each is taken as a monomer, though some, such as BH3 and many of Al's, dimerise. Formulas show which atoms are joined, and no multiple bonds.", "method": {"program": "PySCF 2.15.1, in Gaussian basis sets with density fitting. Elements beyond Kr have scalar-relativistic core potentials, and lighter ones no relativity.", "search": "The learned potential OrbMol-v2 searched each molecule's shapes, conformers and spins. It sought the path from random guesses with the bonds half made, and by drawing the free molecules together, and followed each saddle down on both sides. Isomers of one complex are taken to interconvert freely.", "structures": "The lowest few forms of each molecule and the lowest path's saddles were relaxed in ωB97X-D3(BJ), in def2-TZVP with def2-SVP on C and H. So were that path's intermediates, and the reactants' complex and the deepest one where the potential binds them by over 34 kJ/mol, in one whole spin. That functional also gave the harmonic vibrations (by finite differences), the dipoles, the Mayer bond orders and the Hirshfeld charges, whose free atoms are spherical, spin-restricted Hartree–Fock ones.", "energies": "Single points on those structures in def2-TZVPD, with no counterpoise correction. ωB97M-V is the main method, and each molecule has the spin that is lowest in it. Open shells are unrestricted, and so is a singlet saddle, pair's complex or molecule with a partly filled d shell, where ωB97X-D3(BJ) finds that lower. Those states were tested for stability only in that functional, from which the others start. The d⁰ molecules of Cr, Ru and Os were tested too, unless a doubt says otherwise, but are taken as open shells only where all four functionals prefer that by 8 kJ/mol or more, since exact exchange favours it. Other singlet molecules are restricted and untested. r²SCAN has no exact exchange, and usually puts barriers too low. Spin–orbit coupling is left out, but for the levels of free O, OH and halogen atoms, which are from separate first-order PBE0 runs in our DFT code.", "CCSD(T)": "On restricted Hartree–Fock orbitals with a frozen core, in def2-TZVPP, plus MP2's change on going to def2-QZVPP. It isn't extrapolated to a complete basis. Transition metals' outer s and p shells, and the d shells of Ga to Br and In to I, are correlated in these valence bases with no counterpoise correction, which overbinds their saddles and complexes (by up to 26 kJ/mol, or 39%, in a few tests in MP2).", "thermal_terms": "Ideal gases at 1 bar, of rigid rotors with unscaled harmonic vibrations, each in one conformer. The entropy of modes under about 100 cm⁻¹ is damped by Grimme's formula. All the methods share these terms.", "rates": "Transition-state theory from the free reactants over each saddle, with Eckart's tunnelling. That is in series with their meeting, as hard spheres 5 Å across, and with the products' parting, by detailed balance with such a meeting (or for a single product, with its falling apart at kT/h). They're forward rates, in the limit of high pressure, with any complex in a steady state. An error of 10 kJ/mol changes one eightfold at 300 °C. The shared entropies' error can be tenfold too, and isn't in the spread."}, "known_errors": ["Against measurements on small molecules, ωB97M-V missed three of our five marks. Its reaction enthalpies are off by 7 kJ/mol on average (8%) in 27 cases with no transition metal, which passed, and by 20 (24%) in 14 with one, which missed. Its 16 rates of abstraction are off threefold on average, which passed. Its 12 other rates are off twentyfold, and their changes between like cases by 106%, which missed. The worst are its only two of transition metals: Ti(NMe2)4 with NH3 is ten million times too slow, for no known reason, and Fe(CO)4 with H2, which changes spin, 20,000 times too fast. Its 20 activation energies are off by 7 kJ/mol (42%), which missed. In that order CCSD(T), which lacks that Ti case, is off by 6%, 16%, elevenfold, eightfold and 21%. Four more cases have no calculated rate. Nearly all the rates are of silanes and germanes, and none is of Mo, W, Ru, Rh or Ir, nor of an exchange between centres, a silylation, an addition to an oxo or a transfer of O.", "In 47 random cases with a rate, most of them small, a separate search from other random starts gave one over ten times higher in 1 (2%), by 300,000 times, and over ten times lower in 2.", "DFT refines only the potential's lowest saddle for a stage, unless that fails. "], "molecules": {"ScH2Br": {"spin": "singlet", "reacting_bonds": ["Sc–Br 2.44 Å, order 1.01"], "charges_e": ["Sc +0.69"], "dipole_D": 0.9, "symmetry_number": 2}, "SiH4": {"spin": "singlet", "reacting_bonds": ["Si–H 1.48 Å, order 0.96"], "charges_e": ["Si +0.29"], "dipole_D": 0.0, "symmetry_number": 12}, "ScH3": {"spin": "singlet", "reacting_bonds": ["Sc–H 1.82 Å, order 0.96"], "charges_e": ["Sc +0.73"], "dipole_D": 0.05, "symmetry_number": 6}, "SiH3Br": {"spin": "singlet", "reacting_bonds": ["Si–Br 2.21 Å, order 1.13"], "charges_e": ["Si +0.31"], "dipole_D": 1.37, "symmetry_number": 3}}, "reaction_enthalpy_at_298_K_kJ_mol": {"ωB97M-V": 144.1, "PW6B95-D3(BJ)": 150.6, "PBE0-D3(BJ)": 148.5, "r²SCAN-D4": 154.2, "CCSD(T)": 154.6, "range": "10.5 kJ/mol, 7% of their mean size", "signs": "agree"}, "of_which_zero_point_kJ_mol": -5.2, "reaction_entropy_at_298_K_J_mol_K": -0.7, "ωB97M-V_reaction_free_energy_at_1_bar_kJ_mol": {"100 °C": 144.3, "200 °C": 144.3, "300 °C": 144.2, "400 °C": 144.1}, "paths": [{"whole_spin": "singlet", "tries": 64, "path": "The lowest found. A lower one may exist.", "stages": [{"no_barrier": "On the potential the free products can fall together into the reactants' complex with no barrier. ωB97X-D3(BJ) single points at 19 places on that approach, from +1 to -215 kJ/mol over those molecules in their lowest spins, show none over 4 kJ/mol, though one between two of them wouldn't show, and that functional and basis tend to bind more than ωB97M-V does."}], "lowest_complexes_found": [{"what": "the reactants' complex", "enthalpy_over_the_free_reactants_at_298_K_kJ_mol": {"ωB97M-V": -31.9, "PW6B95-D3(BJ)": -41.1, "PBE0-D3(BJ)": -42.5, "r²SCAN-D4": -41.8, "range": "10.6 kJ/mol, 27% of their mean size", "signs": "agree"}, "entropy_at_298_K_J_mol_K": -126.4, "parting": ["Sc–Br 2.45 Å, order 1.00", "Si–H 1.51 Å, order 0.78"], "forming": ["Sc–H 2.21 Å, order 0.17", "Si–Br 4.62 Å, order 0.00"], "other_bonds_between_the_two": ["Sc–Si 2.79 Å, order 0.36", "Sc–H 2.27 Å, order 0.14", "H–Si 2.38 Å, order 0.14"], "charge_on_the_first_reactants_atoms_e": -0.17}]}], "rates": {"no_saddle": "The methods enter only by the reaction's free energy, so their agreement says nothing of the rate's error.", "°C": [100, 200, 300, 400], "log10_rate_constant_cm3_per_molecule_and_s": {"ωB97M-V": [-29.6, -25.3, -22.5, -20.5], "PW6B95-D3(BJ)": [-30.5, -26.0, -23.1, -21.0], "PBE0-D3(BJ)": [-30.2, -25.8, -22.9, -20.8], "r²SCAN-D4": [-31.0, -26.4, -23.4, -21.3], "CCSD(T)": [-31.1, -26.5, -23.4, -21.3], "range": [1.5, 1.2, 0.9, 0.8]}, "ωB97M-V_log10_chance_per_collision": [-20.3, -16.0, -13.2, -11.2], "ωB97M-V_limited_at_300_°C_by": "the products' parting, so this is only a ceiling, and the need to line up can make the real rate far lower"}, "run_times": ["search over shapes, conformers and spins, with the learned potential OrbMol-v2, 4 runs (4 to 5 atoms): 12 to 15 s each on 4 vCPUs (AMD EPYC, Intel Xeon).", "ωB97X-D3(BJ) relaxations and vibrations, and single points in four functionals, in PySCF, 4 runs (4 to 5 atoms): 22 to 60 s each on 4 vCPUs (AMD EPYC).", "search for a reaction's path, with the learned potential OrbMol-v2 (9 atoms): 180 s on 16 vCPUs (Intel Xeon).", "ωB97X-D3(BJ) single points along a path, in PySCF (9 atoms): 138 s on 8 vCPUs (AMD EPYC).", "ωB97X-D3(BJ) relaxation of a complex, its vibrations, and single points in four functionals, in PySCF (9 atoms): 187 s on 8 vCPUs (AMD EPYC).", "CCSD(T) in a triple-zeta basis, and MP2 in that and a quadruple-zeta one, in PySCF, 4 runs (4 to 5 atoms): 17 to 62 s each on 4 vCPUs (AMD EPYC)."]}